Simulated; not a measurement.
{"title": "Electromigration barriers: the Pt vacancy in PtAl", "crystal": {"formula": "PtAl", "structure": "B20", "space group": "P2_13 (198)", "r²SCAN conventional cell's edges in Å, and its angles": [4.88, 4.88, 4.88, 90.0, 90.0, 90.0]}, "method": "Plane-wave PAW DFT in our DFT code, in a periodic cell of 128 sites, at the perfect crystal's lattice at 0 K, with no spin–orbit coupling or zero-point energy. The learned potential PET-MAD proposed the starting structures, and gives none of the values. Structures and vibrations are r²SCAN's, without spin, with 0.25 eV of Gaussian smearing and k-points about 0.23 Å⁻¹ apart. Energies are single points on an interpolated mesh that is three times as fine, extrapolated from 0.15 eV of smearing to none, each with a search for lower electronic and magnetic states at 0.32 Å⁻¹. PBEsol and RPBE take those structures, scaled to their own volumes of the crystal. The smooth cutoff's middle is 570 eV in r²SCAN and 360 eV in the others. Each energy is corrected to zero pressure, by r²SCAN's stress and bulk modulus.", "lab_check": "This method missed its lab check. The main method differed from the measured values of 12 energies of vacancies' formation and migration by 12% on average; 5 elements' activation energies of self-diffusion by 3% on average; 5 elements' diffusion coefficients at high temperatures by a factor of 6.9 on average (all too low); 7 tracers' activation energies in compounds by 27% on average (5 too high); and 4 tracers' diffusion coefficients in compounds by a factor of 110 on average (all too low). Those are in Al, Co, Cu, Mo, MoSi2, Ni2Si, Ni3Al, NiAl, TiAl and W, and we found no firm value for Ru, Rh or Ir. Only the compounds' tracers were outside our limits. Compounds were taken as exactly stoichiometric, though a slight excess of one element can move their energies by more than these misses.", "our_tests": "In r²SCAN, in five or six crystals of high symmetry, cells of over twice the size moved 24 single defects' formation energies by 2% on average (0.13 eV at most), and 10 vacancies' barriers by 2% (0.08 eV). One of those cells' 9 searches for an interstitial missed its lowest form, by 0.2 eV. Denser k-points moved such energies by under 1% on average, and prefactors by up to threefold. A second search, on another potential, repeated 20 of 20 defects' barriers, and VASP's single points differed on 13 by under 1% on average (0.04 eV at most). A search can still miss a lower form or route. ", "about": "As this defect travels it carries 1 Pt atom the other way. A migration barrier is the highest saddle of the lowest route found on which the defect advances without end, over the lowest form that has the same atoms, which needn't lie on that route. How much it carries depends on its number too, so the activation energy adds its formation energy, with atoms taken from or given to the bulk. That is an effective energy at 300 °C, with the chemical potentials that the bulk's single defects set at the exact composition. Rates are from classical harmonic transition-state theory, with the forms in equilibrium with each other, and are poor for barriers under about 0.15 eV. All methods use r²SCAN's vibrations of all the free atoms, in which any mode under 1.0 THz counts as that, but for a saddle's unstable one. Diffusion is that of a walk on the listed hops. A hop with no prefactor of its own takes that of r²SCAN's limiting one, and a form with no vibrations of its own takes the entropy of r²SCAN's lowest. The walk's count of parallel paths can be threefold off. The temperatures stand for a working chip, an accelerated test and the hottest step in making its wiring, at zero pressure. The current's force isn't calculated here. Lengths are in Å, volumes in Å³, charges in e and moments in μB. Bader charges are rough, and are left out where the program found their basins unstable.", "search": {"about": "The potential tried hops of near atoms of either element into an empty site, and of two in a chain where one alone fell back. The defect had to stay within about 5 Å across, with at most three further misplaced atoms or empty sites. It sought no saddle over 7 eV. r²SCAN screened the likely hops by single points, and refined the lowest routes by climbing-image elastic bands.", "on the potential": {"forms": 26, "elastic bands": 44}, "in r²SCAN": {"single points": 2, "relaxations": 1, "elastic bands": 1}}, "effective formation energy of its lowest form, eV": {"r²SCAN": 1.56, "PBEsol": 1.56, "RPBE": 1.41, "spread": "0.15 eV, or 10% of their mean size"}, "supercell": [[9.7591, 9.7591, 0.0], [9.7591, 0.0, 9.7591], [9.7591, -9.7591, 0.0]], "perfect crystal, in r²SCAN": {"Al": {"mean Bader charge": 2.21, "mean Bader volume": 4.8}, "Pt": {"mean Bader charge": -2.21, "mean Bader volume": 24.3}}, "forms, with energies over each method's lowest": [{"form": 1, "energy, eV": {"r²SCAN": 0.0, "PBEsol": 0.0, "RPBE": 0.0}, "in r²SCAN": {"parts": [{"part": "Pt vacancy", "neighbours": {"Al": "1 at 2.52, 3 at 2.55, 3 at 2.63", "Pt": "3 at 2.92, 3 at 2.97"}, "neighbours in the perfect cell": {"Al": "6 at 2.61, 1 at 2.63", "Pt": "6 at 3.02"}, "neighbours' mean Bader charges": {"Al": 2.15, "Pt": -2.5}}], "structure": {"elements, in order": "Al64Pt63", "positions": [[13.876, -5.6421, 4.1169], [3.2242, 0.7572, 1.6648], [11.4238, -6.5349, 0.757], [20.2755, 1.6653, 3.2242], [8.9962, -0.7644, 4.1245], [8.0828, -4.1248, 1.6774], [6.5536, -1.6813, 0.756], [15.3925, 6.5588, 3.2018], [8.9951, 4.122, 4.1164], [8.0834, 0.7592, 1.6802], [6.5615, 3.2045, 0.7567], [5.6424, 1.6755, 3.1998], [18.7686, -5.6614, 9.0097], [8.0847, 0.7619, 6.5691], [16.3191, -6.5627, 5.6445], [25.1613, 1.6792, 8.0823], [18.7688, -0.7495, 4.0975], [8.0822, 5.6429, 1.6791], [16.3284, -1.6743, 0.7621], [15.4038, -3.1988, 3.1967], [13.8758, -0.7638, 4.122], [12.9589, -4.1163, 1.6758], [11.4394, -1.6755, 0.7592], [10.5158, -3.1974, 3.2044], [13.8564, -0.7494, 9.0098], [12.9558, -4.1146, 6.5602], [11.4383, -1.677, 5.6429], [20.2801, 6.569, 8.0845], [13.8765, 4.1174, 4.1176], [12.9598, 0.7608, 1.6786], [11.4378, 3.2006, 0.7608], [10.5198, 1.6786, 3.2006], [13.8752, 4.1146, 8.9941], [12.9516, 0.7645, 6.5717], [11.4369, 3.1896, 5.6415], [10.4905, 1.6365, 8.1227], [13.8731, 8.994, 4.1156], [12.9485, 5.6417, 1.6775], [11.3956, 8.1229, 0.7308], [10.5236, 6.5716, 3.1922], [23.643, -0.7628, 8.9946], [12.9612, 5.6335, 6.5589], [21.1956, -1.6761, 5.6342], [20.2743, -3.2053, 8.0778], [18.7538, -0.7645, 8.9947], [17.84, -4.1209, 6.558], [16.3171, -1.6782, 5.6383], [15.3973, -3.2012, 8.081], [18.7529, 4.1158, 4.1142], [17.8826, 0.7313, 1.6361], [16.3304, 3.1923, 0.7645], [15.4006, 1.6775, 3.1895], [18.7538, 4.1244, 8.9962], [17.837, 0.7559, 6.5537], [16.3179, 3.2018, 5.6333], [15.3935, 1.6775, 8.0831], [18.8186, 9.0591, 9.0588], [17.8383, 5.6477, 6.5646], [16.324, 8.0792, 5.6479], [15.4071, 6.5648, 8.0792], [23.6401, 4.1166, 8.9953], [22.7227, 0.7566, 6.5617], [21.1938, 3.1997, 5.6426], [20.2774, 1.6802, 8.0835], [11.438, -5.637, 3.1942], [12.9534, -8.0802, 4.1224], [13.8816, -6.5648, 1.6789], [5.6327, -4.1286, 0.7569], [6.5622, -0.7595, 3.1952], [8.0725, -3.1953, 4.1233], [8.9985, -1.6828, 1.6825], [5.6466, 0.7591, 0.7481], [16.3183, -5.6396, 3.1955], [8.0731, 1.6827, 4.1253], [9.0012, 3.1942, 1.6831], [15.3942, -9.0096, 5.6363], [16.3332, -5.647, 8.0759], [17.868, -8.0841, 9.0343], [18.7647, -6.5671, 6.5606], [15.3953, -4.1236, 0.7499], [16.3198, -0.7535, 3.1919], [17.835, -3.185, 4.1121], [18.7939, -1.6501, 1.6749], [10.5073, -4.1123, 0.7592], [11.4422, -0.7579, 3.1943], [12.9548, -3.1997, 4.1196], [13.8844, -1.6857, 1.6828], [10.5089, -4.1231, 5.635], [11.4337, -0.7244, 8.1089], [12.9508, -3.1983, 9.0054], [13.8714, -1.6831, 6.5742], [10.5141, 0.755, 0.755], [11.4402, 4.1231, 3.1985], [12.9577, 1.681, 4.1231], [13.8821, 3.1986, 1.6813], [10.5123, 0.7517, 5.6321], [21.1947, -5.6413, 8.0669], [12.8757, 1.6849, 9.0639], [13.8829, 3.1824, 6.5774], [10.5109, 5.632, 0.7529], [21.2025, -0.6954, 3.1154], [12.9414, 6.5772, 4.1238], [4.1179, -1.6922, 1.6764], [20.2751, -4.1264, 5.6306], [21.2008, -0.7604, 8.0763], [22.7136, -3.1968, 8.9996], [23.6418, -1.6866, 6.5637], [15.3941, -4.1242, 5.6349], [16.3147, -0.7535, 8.0719], [17.8309, -3.2037, 9.0055], [18.7647, -1.6874, 6.5556], [15.3913, 0.753, 0.7519], [16.3361, 4.1238, 3.1827], [17.8259, 1.6761, 4.1177], [9.0628, -6.6429, 1.6845], [15.3897, 0.7568, 5.6329], [16.3231, 4.1234, 8.0727], [17.8354, 1.6823, 8.9987], [18.7587, 3.1951, 6.562], [15.3896, 5.6304, 5.6303], [26.1005, -0.7493, 8.0834], [17.8424, 6.5821, 9.0097], [9.0099, -1.6759, 6.5821], [20.2774, 0.7481, 5.6466], [21.2009, 4.1251, 8.0731], [22.7125, 1.683, 9.0013], [13.8786, -6.5637, 6.5591]]}}}], "hops, with energies likewise": [{"hop": 1, "from form": 1, "to form": 1, "moves": ["Pt goes 2.88 Å, from Pt's site to Pt's site"], "saddle, eV": {"r²SCAN": 2.4, "PBEsol": 2.38, "RPBE": 2.09}, "r²SCAN Vineyard prefactor from form 1, THz": 9.8}], "directions": {"in any direction": {"the hops in one period of r²SCAN's route, each in some orientation and sense": [1, 1], "limiting hop": {"r²SCAN": 1, "PBEsol": 1, "RPBE": 1}, "migration barrier, eV": {"r²SCAN": 2.4, "PBEsol": 2.38, "RPBE": 2.09, "spread": "0.31 eV, or 13% of their mean size"}, "activation energy, with its formation, eV": {"r²SCAN": 3.95, "PBEsol": 3.94, "RPBE": 3.5, "spread": "0.46 eV, or 12% of their mean size"}, "r²SCAN migration volume": 6.1, "rates": {"r²SCAN unstable mode, i THz": 2.5, "r²SCAN Vineyard prefactor from form 1, in the fixed cell, THz": 9.8, "prefactor with thermal expansion, as used, THz": 160.0, "log10 of the passages over one such saddle each way, per second, over the number of defects in the lowest form": {"100 °C": {"r²SCAN": -18.2, "PBEsol": -18.0, "RPBE": -14.0, "spread": 4.2}, "300 °C": {"r²SCAN": -6.9, "PBEsol": -6.7, "RPBE": -4.2, "spread": 2.7}, "400 °C": {"r²SCAN": -3.8, "PBEsol": -3.6, "RPBE": -1.5, "spread": 2.3}}}, "log10 of the defect's own diffusion coefficient at 300 °C, in cm²/s": {"r²SCAN": -21.9, "PBEsol": -21.8, "RPBE": -19.2}, "limiting saddle, in r²SCAN": {"moving atoms": [{"element": "Pt", "off the straight line": 0.39, "neighbours": {"Al": "1 at 2.33, 1 at 2.46, 1 at 2.48, 1 at 2.59, 1 at 2.67", "Pt": "1 at 2.66"}, "Bader charge": -2.07, "Bader volume": 27.4}], "structure": {"elements, in order": "Al64Pt63", "positions": [[13.8867, -5.6273, 4.1222], [3.5162, 0.7223, 2.0076], [11.4515, -6.517, 0.7419], [20.3549, 1.6581, 3.1472], [8.9905, -0.7707, 4.1154], [8.0745, -4.1241, 1.672], [6.5537, -1.6807, 0.7543], [15.396, 6.5514, 3.2057], [8.9979, 4.1367, 4.1109], [8.0973, 0.7648, 1.6818], [6.5448, 3.2112, 0.7477], [5.7059, 1.7285, 3.2371], [18.756, -5.6569, 9.008], [8.0824, 0.7536, 6.5693], [16.3122, -6.546, 5.6511], [25.1543, 1.6883, 8.09], [18.7721, -0.7376, 4.0852], [8.0767, 5.6529, 1.6737], [16.3226, -1.6689, 0.7582], [15.4023, -3.1898, 3.1912], [13.873, -0.7593, 4.1078], [12.9523, -4.1208, 1.667], [11.43, -1.6777, 0.7551], [10.5092, -3.2101, 3.1862], [13.7934, -0.731, 9.0227], [12.947, -4.102, 6.5596], [11.4153, -1.7125, 5.5753], [20.2516, 6.5358, 8.0632], [13.871, 4.1083, 4.1186], [12.958, 0.7639, 1.6708], [11.4295, 3.2094, 0.7631], [10.5229, 1.6904, 3.1893], [13.8317, 4.0873, 9.0116], [12.9348, 0.7622, 6.5142], [11.4455, 3.1898, 5.6558], [10.4489, 1.6937, 8.0449], [13.9006, 8.9532, 4.1926], [12.9348, 5.6408, 1.6732], [11.3881, 8.1688, 0.728], [10.5157, 6.5725, 3.1866], [23.6344, -0.7595, 9.0018], [12.9516, 5.6107, 6.5648], [21.1849, -1.68, 5.6429], [20.264, -3.2052, 8.0693], [18.7451, -0.7581, 8.9918], [17.831, -4.1028, 6.5561], [16.3118, -1.6622, 5.637], [15.378, -3.1831, 8.084], [18.7578, 4.1059, 4.101], [17.8755, 0.7377, 1.6196], [16.33, 3.2014, 0.7639], [15.4099, 1.6864, 3.1822], [18.7439, 4.1315, 8.9974], [17.8384, 0.7642, 6.5431], [16.3179, 3.2004, 5.6248], [15.4347, 1.6923, 8.0828], [18.8118, 9.0637, 9.0348], [17.8187, 5.6357, 6.5519], [16.3158, 8.0733, 5.6513], [15.391, 6.559, 8.0802], [23.6276, 4.1323, 9.0018], [22.7261, 0.754, 6.5988], [21.1846, 3.207, 5.6503], [20.281, 1.6837, 8.0757], [11.4566, -5.6428, 3.1923], [12.9993, -8.0477, 4.2268], [13.877, -6.5723, 1.6456], [5.6263, -4.1233, 0.7509], [6.5601, -0.7456, 3.1929], [8.0612, -3.2005, 4.1189], [8.9907, -1.6811, 1.6764], [5.656, 0.7646, 0.7249], [16.3271, -5.6155, 3.2033], [8.0938, 1.6849, 4.1356], [8.9887, 3.2022, 1.6805], [15.4067, -8.9993, 5.6634], [16.3179, -5.6263, 8.0794], [17.8413, -8.0813, 9.0133], [18.7415, -6.5321, 6.5457], [15.3879, -4.115, 0.7465], [16.3165, -0.7481, 3.1871], [17.8329, -3.169, 4.1132], [18.7879, -1.6468, 1.6638], [10.4998, -4.1156, 0.7464], [11.4324, -0.7564, 3.1795], [12.9559, -3.2018, 4.1085], [13.8769, -1.6842, 1.6775], [10.4984, -4.145, 5.6161], [11.3832, -0.8085, 7.9275], [12.9232, -3.1747, 9.0079], [13.8755, -1.6701, 6.562], [10.5152, 0.7603, 0.7532], [11.4366, 4.1274, 3.2019], [12.9602, 1.6895, 4.0985], [13.8787, 3.2091, 1.6734], [10.5019, 0.7686, 5.6151], [21.2086, -5.6577, 8.0789], [11.8652, 0.8867, 9.9157], [13.8756, 3.1289, 6.6381], [10.5053, 5.6462, 0.748], [21.217, -0.7369, 3.179], [12.9401, 6.5568, 4.1344], [4.1418, -1.7226, 1.711], [20.2682, -4.1231, 5.6311], [21.1879, -0.7602, 8.0771], [22.6999, -3.1916, 8.9985], [23.628, -1.7011, 6.5808], [15.3902, -4.1019, 5.6367], [16.2922, -0.7341, 8.0835], [17.8215, -3.1938, 8.9993], [18.7524, -1.6709, 6.5519], [15.3853, 0.7591, 0.7523], [16.3243, 4.1264, 3.1872], [17.8508, 1.6781, 4.0913], [9.0521, -6.6228, 1.6816], [15.3896, 0.7732, 5.624], [16.3096, 4.1321, 8.0728], [17.8556, 1.6904, 8.9949], [18.7506, 3.1982, 6.5595], [15.3683, 5.6125, 5.63], [26.0873, -0.7577, 8.0851], [17.8288, 6.5817, 8.9986], [8.9899, -1.703, 6.5459], [20.2775, 0.7614, 5.637], [21.1941, 4.1288, 8.0789], [22.7077, 1.691, 9.0058], [13.8838, -6.5385, 6.5824]]}}}}, "for reference, copper's vacancy, calculated alike": {"migration barrier, eV": {"r²SCAN": 0.81, "PBEsol": 0.82, "RPBE": 0.69}, "activation energy, with its formation, eV": {"r²SCAN": 1.96, "PBEsol": 2.07, "RPBE": 1.68}}, "run_times": ["r²SCAN relaxation of the crystal, and its stresses in each functional, in our DFT code (8 atoms): 62 s on 16 vCPUs (AMD EPYC).", "r²SCAN relaxation in our DFT code (128 atoms): 7 s on one H200.", "r²SCAN single point, with a search for lower electronic states, in our DFT code (128 atoms): 23 s on one H200.", "PBEsol single point, with a search for lower electronic states, in our DFT code (128 atoms): 15 s on one H200.", "RPBE single point, with a search for lower electronic states, in our DFT code (128 atoms): 13 s on one H200.", "r²SCAN vibrations in our DFT code, 2 runs (128 atoms): 16 s each on one H200.", "search for forms and paths on a learned potential (127 atoms): 526 s on 16 vCPUs (AMD EPYC).", "r²SCAN single points on proposed structures in our DFT code (127 atoms): 121 s on 16 vCPUs (AMD EPYC).", "r²SCAN relaxation in our DFT code (127 atoms): 185 s on 16 vCPUs (AMD EPYC).", "r²SCAN climbing-image elastic band in our DFT code (127 atoms): 1,529 s on 16 vCPUs (AMD EPYC).", "r²SCAN single point, with a search for lower electronic states, in our DFT code, 2 runs (127 atoms): 391 to 1,226 s each on 16 vCPUs (AMD EPYC, Intel Xeon).", "PBEsol single point, with a search for lower electronic states, in our DFT code, 2 runs (127 atoms): 202 to 772 s each on 16 vCPUs (Intel Xeon).", "RPBE single point, with a search for lower electronic states, in our DFT code, 2 runs (127 atoms): 192 to 554 s each on 16 vCPUs (AMD EPYC, Intel Xeon).", "r²SCAN vibrations, for some of the atoms, in our DFT code, 11 runs (127 atoms): 4,674 to 16,176 s each on 16 vCPUs (AMD EPYC, Intel Xeon)."]}